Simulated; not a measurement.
{"formula": "FrGeCl3", "space_group": "R3m", "property": "phonon spectrum", "method": {"name": "harmonic phonons by finite displacements in r²SCAN+rVV10", "program": "The DFT code for the forces and phonopy 4.13 for the interpolation, with our own scripts for the force constants and sums", "known_error": "In our tests of r²SCAN on insulators without moments, the highest optical frequency at Γ, without any longitudinal shift, was typically 1.3% from the measured one (91 crystals) and the entropy at 298 K 1.2% (62), with nine in ten within about 6 and 4%, but one soft polar mode was 30% too low."}, "notes": ["The force constants are from frozen waves at 8 distinct wavevectors, on a superlattice that is at least 18 Å across.", "The LO–TO splitting is from Born charges and ε∞ found by perturbation theory with r²SCAN.", "The optical frequencies at Γ are without the shift of the longitudinal modes.", "The sums over the modes are given whether or not the crystal survives to each temperature, and leave out anharmonicity and thermal expansion.", "An instability between the calculated wavevectors could be missed, as could a weak one to a uniform strain.", "The Debye temperature is that of a Debye spectrum with the same mean frequency, and can lie far from the usual one, which rests on the sound waves.", "The dispersion's lines are in the reciprocal axes of the conventional cell, and run from Γ up to the wave that doubles the primitive cell. A point with * is interpolated, which is least sure for the lowest branches, and can make a real mode imaginary. At ζ = 0 the longitudinal modes have their shift for that direction.", "Wavevectors q are in the reciprocal axes of the conventional cell.", "The vibrations are calculated without spin–orbit coupling, which can shift them with such heavy atoms.", "The remaining notes are on the crystal's structure and ground state.", "Nearly all the compounds of Fr from which the hull is built are copies of like elements' compounds, so a missing competing phase is likelier than usual.", "The gap of a halide in r²SCAN+rVV10 is typically 25 to 35% too narrow, by our tests."], "values": {"has_imaginary_modes": false, "highest_frequency_cm-1": 304, "optical_frequencies_at_gamma_cm-1": [47, 47, 48, 76, 85, 85, 119, 119, 142, 193, 193, 236], "highest_longitudinal_frequency_at_gamma_cm-1": 293, "frequencies_at_zone_boundary_cm-1": {"q = (1/2, 0, 1/2)": [28, 28, 43, 44, 45, 70, 71, 86, 98, 125, 127, 160, 194, 215, 293], "q = (0, 1/2, 1)": [32, 34, 34, 44, 48, 67, 72, 103, 105, 132, 140, 161, 204, 261, 298], "q = (0, 0, 3/2)": [35, 35, 35, 42, 42, 44, 101, 111, 111, 141, 141, 162, 261, 261, 303]}, "dispersion_cm-1": {"(ζ, 0, 0)": {"ζ = 0": [0, 0, 0, 47, 48, 53, 76, 85, 86, 119, 119, 142, 193, 236, 275], "ζ = 3/8*": [24, 25, 35, 53, 54, 66, 70, 85, 89, 124, 128, 150, 208, 241, 286], "ζ = 3/4": [32, 33, 36, 54, 55, 60, 82, 94, 106, 132, 135, 160, 235, 253, 298], "ζ = 9/8*": [33, 33, 36, 50, 55, 57, 86, 102, 104, 134, 137, 160, 241, 255, 302], "ζ = 3/2": [32, 34, 34, 44, 48, 67, 72, 103, 105, 132, 140, 161, 204, 261, 298]}, "(ζ, ζ, 0)": {"ζ = 0": [0, 0, 0, 47, 48, 53, 76, 85, 86, 119, 119, 142, 193, 236, 275], "ζ = 1/6*": [17, 22, 32, 46, 58, 61, 73, 85, 86, 122, 125, 147, 199, 242, 282], "ζ = 1/4": [25, 26, 37, 45, 60, 68, 71, 87, 91, 126, 131, 152, 202, 249, 289], "ζ = 1/3*": [29, 30, 37, 46, 55, 69, 72, 93, 97, 129, 136, 156, 203, 256, 294], "ζ = 1/2": [32, 34, 34, 44, 48, 67, 72, 103, 105, 132, 140, 161, 204, 261, 298]}, "(0, 0, ζ)": {"ζ = 0": [0, 0, 0, 47, 47, 57, 76, 85, 85, 119, 119, 144, 193, 193, 293], "ζ = 3/8*": [20, 20, 28, 53, 53, 61, 72, 85, 85, 122, 122, 149, 207, 207, 292], "ζ = 3/4*": [30, 30, 36, 59, 59, 63, 80, 92, 92, 130, 130, 156, 235, 235, 298], "ζ = 9/8*": [34, 34, 35, 49, 49, 50, 96, 106, 106, 138, 138, 161, 255, 255, 304], "ζ = 3/2": [35, 35, 35, 42, 42, 44, 101, 111, 111, 141, 141, 162, 261, 261, 303]}}, "density_of_states": {"bin_width_cm-1": 20, "percent_of_modes": [1, 19, 15, 11, 10, 5, 13, 6, 1, 1, 4, 3, 5, 1, 6, 1]}, "mean_frequency_cm-1": 113, "mean_frequency_by_element_cm-1": {"Fr": 35, "Ge": 143, "Cl": 130}, "debye_temperature_of_the_mean_frequency_K": 218, "widest_gap_cm-1": 31, "branch_groups": [{"branches": 9, "range_cm-1": [0, 111], "kinetic_energy_percent": {"Cl": 51, "Fr": 33, "Ge": 16}}, {"branches": 3, "range_cm-1": [119, 162], "kinetic_energy_percent": {"Cl": 79, "Ge": 21}}, {"branches": 2, "range_cm-1": [193, 261], "kinetic_energy_percent": {"Cl": 66, "Ge": 34}}, {"branches": 1, "range_cm-1": [275, 304], "kinetic_energy_percent": {"Cl": 74, "Ge": 26}}], "zero_point_energy_meV_per_atom": 21.1, "vibrational_free_energy_meV_per_atom": {"50 K": 19, "100 K": 10, "200 K": -22, "298 K": -65, "600 K": -241, "1000 K": -535}, "vibrational_entropy_J_per_K_mol_atoms": {"50 K": 11.1, "100 K": 22.5, "200 K": 37.5, "298 K": 46.9, "600 K": 64.0, "1000 K": 76.7}, "isochoric_heat_capacity_J_per_K_mol_atoms": {"50 K": 13.4, "100 K": 19.5, "200 K": 23.1, "298 K": 24.1, "600 K": 24.7, "1000 K": 24.9}, "isochoric_specific_heat_at_298_K_J_per_g_K": 0.299, "mean_on_site_force_constant_N_per_m": {"Fr": 18, "Ge": 115, "Cl": 48}, "rms_displacement_along_one_axis_at_298_K_Å": {"Fr": 0.186, "Ge": 0.136, "Cl": 0.19}, "rms_displacement_along_one_axis_at_0_K_Å": {"Fr": 0.049, "Ge": 0.049, "Cl": 0.072}, "rms_displacement_by_axis_at_298_K_Å": {"Fr": {"c": 0.188, "perpendicular to c": 0.184}, "Ge": {"c": 0.134, "perpendicular to c": 0.137}, "Cl": {"c": 0.191, "perpendicular to c": 0.19}}}, "structure": {"cell": {"a": 7.637, "c": 9.343}, "sites": [["Fr", "3a", 0, 0, 0], ["Ge", "3a", 0, 0, 0.4862], ["Cl", "9b", 0.1518, 0.8482, 0.3499]], "relaxed_in": "r²SCAN+rVV10", "starting_structure": "a guess, made by putting other elements into another crystal's structure, with its cell estimated from like compounds, by learned potentials and a fit to DFT's volumes"}, "ground_state": {"method": "r²SCAN+rVV10", "program": "dft", "energy_above_hull_meV_per_atom": 0, "magnetic_order": "none"}, "notes_on_the_results": {"notes": ["The zone's boundary is listed only where a wave doubles the cell. The softest mode there has 85% of its kinetic energy on Fr and 10% on Cl. Fr moves furthest."]}, "run_times": {"this_property": ["r²SCAN+rVV10 single point, 31 runs: from 59 s (5 atoms, 128 k-points) to 8.9 min (10 atoms, 4×4×4 k-mesh) on 4 vCPUs (Intel Xeon), summing to 2.6 h.", "r²SCAN+rVV10 single point, 34 runs (20 atoms, 32 k-points): 87 s to 5.7 min each on 16 vCPUs, summing to 2.0 h.", "r²SCAN DFPT permittivity and Born charges with their ground state (5 atoms, 108 k-points, 384-point k-mesh for the field's response in a reduced basis, 800-point k-mesh for the sum of the electric susceptibility): 6.8 min on 4 vCPUs (Intel Xeon).", "phonopy, phonon spectrum and thermal properties from given force constants (5 atoms): 2 s on 4 vCPUs (AMD EPYC).", "phonopy, phonon density of states from given force constants (5 atoms): 2 s on 4 vCPUs (AMD EPYC).", "phonopy, phonon dispersion from given force constants (5 atoms): 2 s on 4 vCPUs (AMD EPYC).", "Together these used 43 vCPU-hours."]}}